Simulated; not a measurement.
{"series": "Local modes of Hf_Zr–Si_Zr in monoclinic ZrO₂, by charge", "what_changes": "the charge", "about": "These values are gathered from the members' own records, and the series may have further members that aren't given here. A pair of members is compared in the methods that have both. The methods disagree on it if two put it in opposite orders, each by more than any stated margin, and it's otherwise too close to tell if one is within that margin. Signs are counted likewise. A percentage is null where the mean size is within the margin. Agreement between methods doesn't show that they're right.", "quantities": [{"quantity": "the harmonic wavenumber of the highest local vibrational mode of the defect's light atoms and their neighbours, in cm⁻¹", "methods_and_checks": ["Plane-wave PAW DFT in VASP, by finite displacements, in cells of 64 to 224 sites. Each method relaxes the defect itself, on one fixed lattice. A mode counts as local only outside the host's phonon bands, so a defect with none may still vibrate faster than one whose mode lies in a gap between them. Another method's value is for the mode that is highest in r²SCAN, though it may not be that method's own highest. It's r²SCAN's value times their ratio, which may be from a smaller cell or fewer k-points. A small v is a vacancy. For modes of heavier atoms, r²SCAN passed a check against 45 measured lines in semiconductors, with none in an oxide. It found no mode for one. Its harmonic values of the rest were 2.0% off on average and 9% at worst, and its changes between defects in one host were 8% off, with the right sign in 269 of the 270 that were over 3%. HSE06 was about 2% off, and PBEsol and RPBE 3 to 4% too low."], "members": [{"member": "-1", "note": "In r²SCAN it lies 8% above the host's phonon bands. The light atom with the largest share is Si (18%), which is nearest to O at 1.66 Å and O at 1.66 Å.", "r²SCAN": 869.0, "HSE06": 874.0, "PBEsol": 819.0, "RPBE": 828.0}, {"member": "0", "note": "In r²SCAN it lies 12% above the host's phonon bands. The light atom with the largest share is Si (31%), which is nearest to O at 1.64 Å and O at 1.66 Å. Its form may be metastable in r²SCAN.", "r²SCAN": 905.0, "HSE06": 919.0, "PBEsol": 874.0, "RPBE": 861.0}], "agreement": {"margin": 10.0, "all methods": {"on_each_member's_sign": {"agree": 2, "disagree": 0}, "on_each_pair's_order": {"agree": 1, "disagree": 0}}, "HSE06 against r²SCAN": {"on_each_member's_sign": {"agree": 2, "disagree": 0}, "on_each_pair's_order": {"agree": 1, "disagree": 0}, "mean_difference": 9.5, "mean_absolute_difference_as_percent_of_the_mean_size": 1.1, "mean_absolute_difference_in_changes_between_members_as_percent_of_their_mean_size": 25.0}, "PBEsol against r²SCAN": {"on_each_member's_sign": {"agree": 2, "disagree": 0}, "on_each_pair's_order": {"agree": 1, "disagree": 0}, "mean_difference": -40.5, "mean_absolute_difference_as_percent_of_the_mean_size": 4.6, "mean_absolute_difference_in_changes_between_members_as_percent_of_their_mean_size": 52.8}, "RPBE against r²SCAN": {"on_each_member's_sign": {"agree": 2, "disagree": 0}, "on_each_pair's_order": {"agree": 1, "disagree": 0}, "mean_difference": -42.5, "mean_absolute_difference_as_percent_of_the_mean_size": 4.8, "mean_absolute_difference_in_changes_between_members_as_percent_of_their_mean_size": 8.3}}}]}